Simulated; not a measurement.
{"formula": "La6MnGe2S14", "space_group": "P3", "property": "effective masses", "method": {"name": "r²SCAN without spin–orbit coupling or phonons, as the bare bands' conductivity masses, averaged over each edge's carriers at 300 K", "program": "The DFT code and BoltzTraP2 26.3.1", "known_error": "We have no test on magnets or on bands as narrow as its holes', whose masses depend strongly on the functional, and whose real carriers often hop as small polarons."}, "notes": ["A carrier's mass is the harmonic mean over directions.", "The distance to the next band is the least at one k-point, among the states within 0.1 eV of the edge.", "The masses are averaged over magnetic domains.", "The moments are held in their order, which a real crystal may have lost at 300 K. Another order, even of nearly the same energy, can halve or double a heavy mass.", "The remaining notes are on the crystal's structure and ground state.", "r²SCAN can choose the wrong magnetic order, or give one to a crystal that really has none."], "caution": "The crystal's structure or ground state is in some doubt; see the notes after the results.", "structure": {"cell": {"a": 10.392, "c": 5.843}, "sites": [["La", "3d", 0.1245, 0.3567, 0], ["La", "3d", 0.3563, 0.2307, 0.5061], ["Mn", "1a", 0, 0, 0.2395], ["Ge", "1b", "1/3", "2/3", 0.5827], ["Ge", "1c", "2/3", "1/3", 0.0909], ["S", "1b", "1/3", "2/3", 0.2103], ["S", "1c", "2/3", "1/3", 0.7178], ["S", "3d", 0.0864, 0.2436, 0.4753], ["S", "3d", 0.1089, 0.5883, 0.732], ["S", "3d", 0.2435, 0.1595, 0], ["S", "3d", 0.5216, 0.1084, 0.2381]], "relaxed_in": "r²SCAN", "starting_structure": "a guess, made by putting other elements into another crystal's structure, and relaxing or resizing it with learned potentials"}, "values": {"electron_mass_mₑ": 1.4, "electron_masses_by_direction_mₑ": {"in the ab plane": 2.0, "along c": 0.82}, "electron_density_of_states_mass_mₑ": 2.0, "effective_density_of_conduction_states_at_300_K_per_cm3": 7.1e+19, "distance_to_the_next_conduction_band_of_its_spin_eV": 0.02, "hole_mass_mₑ": 7.6, "hole_masses_by_direction_mₑ": {"in the ab plane": 7.1, "along c": 8.8}, "hole_density_of_states_mass_mₑ": 7.6, "effective_density_of_valence_states_at_300_K_per_cm3": 5.2e+20, "distance_to_the_next_valence_band_of_its_spin_eV": 0.0}, "ground_state": {"method": "r²SCAN", "program": "dft", "energy_above_hull_meV_per_atom": 0, "magnetic_order": "antiferromagnetic"}, "notes_on_the_results": {"notes": ["The magnetic cell is twice as large as the crystal's primitive cell. That folds the bands, so the next band can be the same one, brought from another wavevector.", "The remaining notes are on the crystal's structure and ground state.", "Without a U, the gap in r²SCAN of a compound with moments on an open d shell can be several times too narrow."]}, "run_times": {"this_property": ["r²SCAN single point with band energies, 9 runs (46 atoms, 64 k-points, spin-polarised): from 2.8 min (bands at 1 k-point) to 18 min (bands at 160 k-points) on 16 vCPUs (AMD EPYC), summing to 1.7 h.", "BoltzTraP2, band interpolation and Boltzmann transport (46 atoms, 16 bands, 492 irreducible k-points): 16 s on 4 vCPUs (AMD EPYC).", "Together these used 27 vCPU-hours."]}}